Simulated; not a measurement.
{"formula": "PbSbO(PO4)", "space_group": "P-1", "property": "Bader charges", "method": {"name": "r²SCAN, with Bader's analysis of the density", "program": "our DFT code", "known_error": "In our tests on over 100 crystals, our DFT code's and VASP's mean charges of an element differed by 0.01 e in the median, and by about 0.3 e at most, in perchlorates, where our DFT code's match a calculation with all the electrons."}, "notes": ["Sites are numbered by element in the order of the structure's list, and are given only where an element's atoms differ by 0.05 e or more.", "A Bader charge is not an oxidation state: in a salt it's usually smaller, and in an alloy it also counts how the atoms share the space.", "Our own script averages the atoms' charges, and gives any maximum of the density on a bond between two like atoms of a non-metal or metalloid to those atoms.", "The values leave out spin–orbit coupling.", "The remaining notes are on the crystal's structure and ground state.", "The gap in r²SCAN is typically 20 to 30% too narrow, by our tests.", "With spin–orbit coupling a gap in r²SCAN is usually too narrow, so it needn't be nearer the real one than the gap without."], "values": {"mean_charges_e": {"Pb": 1.51, "Sb": 2.03, "P": 3.86, "O": -1.48}, "charges_of_unlike_sites_e": {"O1": -1.52, "O2": -1.52, "O3": -1.28, "O4": -1.55, "O5": -1.53}, "mean_basin_volumes_Å3": {"Pb": 21.5, "Sb": 19.7, "P": 2.8, "O": 15.1}}, "structure": {"cell": {"a": 6.009, "b": 6.804, "c": 6.875, "alpha": 105.19, "beta": 105.23, "gamma": 108.03}, "sites": [["Pb", "2i", 0.1597, 0.3331, 0.1394], ["Sb", "2i", 0.3866, 0.9518, 0.7367], ["P", "2i", 0.184, 0.3612, 0.6688], ["O", "2i", 0.0018, 0.6247, 0.2161], ["O", "2i", 0.0385, 0.1951, 0.4297], ["O", "2i", 0.2707, 0.9438, 0.9821], ["O", "2i", 0.3356, 0.5879, 0.666], ["O", "2i", 0.3721, 0.2831, 0.7947]], "relaxed_in": "r²SCAN", "starting_structure": "a guess, made by putting other elements into another crystal's structure, and relaxing or resizing it with learned potentials"}, "ground_state": {"method": "r²SCAN", "program": "our DFT code", "energy_above_hull_meV_per_atom": 1, "magnetic_order": "none"}, "run_times": {"this_property": ["Our DFT code, r²SCAN single point with Bader charges (16 atoms, 180 k-points): 15 s on 16 vCPUs (AMD EPYC)."]}}